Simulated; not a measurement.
{"formula": "Fr2Mg2Te3", "space_group": "C2/m", "property": "orbital make-up of the electronic states", "method": {"name": "r²SCAN+rVV10, with Löwdin's projections of the states", "program": "our DFT code", "known_error": "In our tests on 61 crystals, our DFT code and VASP agreed within 0.05 eV on a centre and 1 point on a share nine times in ten, but another choice of orbitals often changes a share by 10 to 60% of itself, and typically moves a centre by 0.1 eV, or by 0.3 for an early metal's d and 0.7 for a metal's p."}, "notes": ["Our DFT code projects the states on free atoms' orbitals, made orthogonal by Löwdin's method, and our own script averages over energy, so counts and shares are approximate.", "A shell's centre is the mean energy of the middle 80% of its filled states, over all its element's atoms, and its marks are the means around their 10% and 90% points. Its count includes its share of the bonds, so a formally empty shell has one too.", "Energies are from the valence-band top, and states are counted down to −17 eV. A shell may have gaps between its marks, so its centre is a mean and needn't be a level. Weight in a distant band can pull a mark far out, and the centre too.", "The shares of the highest filled and the lowest empty state are means over any states that are degenerate with them. Those within 0.3 eV can differ, since a flatter band nearby can outweigh that state.", "These states are calculated without spin–orbit coupling, which would split Te 5p.", "The remaining notes are on the crystal's structure and ground state.", "Nearly all the compounds of Fr from which the hull is built are copies of like elements' compounds, so a missing competing phase is likelier than usual.", "The gap in r²SCAN+rVV10 is typically 20 to 30% too narrow, by our tests."], "caution": "Some of these results are doubtful; see the notes after them.", "structure": {"cell": {"a": 15.327, "b": 4.669, "c": 9.595, "beta": 123.26}, "sites": [["Fr", "4i", 0.4317, 0, 0.6471], ["Mg", "4i", 0.195, 0, 0.0653], ["Te", "2a", 0, 0, 0], ["Te", "4i", 0.1891, 0, 0.7627]], "relaxed_in": "r²SCAN+rVV10", "starting_structure": "a guess, made by putting other elements into another crystal's structure, with its cell estimated from like compounds, by learned potentials and a fit to DFT's volumes"}, "values": {"filled_shells": {"Te 5s": {"electrons_per_atom": 1.9, "centre_eV": -10.31, "lower_mark_eV": -10.8, "upper_mark_eV": -9.0}, "Te 5p": {"electrons_per_atom": 5.3, "centre_eV": -1.68, "lower_mark_eV": -3.3, "upper_mark_eV": -0.5}}, "shares_within_0.3_eV_of_the_valence_band_top_percent": {"Te 5p": 96, "the rest": 4}, "shares_within_0.3_eV_of_the_conduction_band_bottom_percent": {"Te 5s": 22, "Te 5p": 5, "the rest": 73}, "shares_of_the_highest_filled_state_percent": {"Te 5p": 97, "the rest": 3}, "shares_of_the_lowest_empty_state_percent": {"Te 5s": 25, "Te 5p": 1, "the rest": 74}}, "ground_state": {"method": "r²SCAN+rVV10", "program": "our DFT code", "energy_above_hull_meV_per_atom": 39, "magnetic_order": "none"}, "notes_on_the_results": {"notes": ["The rest of the states lies in shells that aren't named, such as most elements' outer s, or in no orbital, as between the atoms. At the conduction-band bottom it is so large that the named shells are a poor description. Most metals' empty p shells aren't projected on, so their neighbours' counts and shares take in part of that weight."]}, "run_times": {"this_property": ["Our DFT code, r²SCAN+rVV10 single point with density of states (7 atoms, 6×6×6 k-mesh, 13×13×13 k-mesh for the density of states): 96 s on 16 vCPUs (Intel Xeon)."]}}